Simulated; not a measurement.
{"series": "Thermal ALD on Mo₅Si₃(110) with SiH4", "what_changes": "the metal's precursor", "about": "These values are gathered from the members' own records, and the series may have further members that aren't given here. A pair of members is compared in the methods that have both. The methods disagree on it if two put it in opposite orders, each by more than any stated margin, and it's otherwise too close to tell if one is within that margin. Signs are counted likewise. A percentage is null where the mean size is within the margin. Agreement between methods doesn't show that they're right.", "quantities": [{"quantity": "the lowest temperature at which the precursor by itself goes on depositing its metal, or a carbide, nitride, oxide or phosphide of it, in K", "methods_and_checks": ["Our own mean-field simulations of thermal ALD on one face of the film, every 25 °C from 50 to 650 °C, with rate constants from plane-wave DFT: rev-vdW-DF2's structures and vibrations, and each functional's single points. Doses are 10 Pa of the precursor for 2 s and 100 Pa of each co-reactant for 10 s. optB88-vdW is close kin to rev-vdW-DF2, and RPBE has no dispersion, which can give a molecule a false barrier to landing. The model has only the film's own surface and buries free carbon only where a quantity says so, so it can miss the decomposition that ends a real window. It assumes that by-products never return, so that an uphill cycle can run, that a dose of Si or B limits itself, and that just one layer of a compound film can react in a cycle, and mixes freely. It also assumes that H and a co-reactant's own species don't crowd the precursor's, though in DFT's layers they do. Many windows rest on that, so a note gives rev-vdW-DF2's value with shared crowding where it differs. Each cycle has its own list of steps, whose choice can change a carbon-bearing precursor's growth hundreds of times, and decide whether there is any. A full layer can jam, since a step's products need their whole size in it, which can give a false lack of growth. Growth can be very sensitive to those sizes: making one residue 7% smaller cut one cycle's a hundredfold, and giving fragments that differ only in H their own sizes, in place of one, moved some onsets by over 200 K, in several functionals alike. Growth counts as the film's where it's near its composition, the precursor doesn't go on depositing with its residues, and no one foreign solid stays favoured, with over one atom a nm² of its foreign elements on the face, through all the doses (in unlimited growth, the precursor's) of the last cycle, or of most of the last ones where they swing. One usually is after some dose, so a real film may be impure. Growth doesn't count as self-limited where a longer dose of the precursor, or of a co-reactant with Al or Zn, was found to raise the deposit steeply, to several layers. All four functionals put every checked deposition from a halide, a carbonyl or RuO4 too far uphill, by about half of its enthalpy's mean size, so a lack of growth, or etching, may be false even where they agree. This model missed our pass mark against published processes (70% of each outcome right, and temperatures within 50 K, better than guessing their median and 75% in order). So did an earlier version, whose cases guided its changes. It ran at its own doses, on flat faces, and is fitted to no case, but wasn't built blind to any. Growth counted, self-limited or not, at any temperature that the paper tried, unless one foreign solid stayed favoured. The figures are rev-vdW-DF2's. Its new cases are too few for a pass. Of 6 processes that grew the metal, it grew it in 3, but all of those are just old cases with one more dose. In 6 that grew an oxide or a nitride, it grew no metal, but nothing else either. For 7 precursors, its temperatures of decomposition were a mean 219 K from the published ones (42% of the absolute temperature; +162 K with its sign), or 120 K (23%; +40 K) if their carbon can become graphite, against 85 K for guessing their median. Many of the published ones are only upper bounds, and one is disputed. On the old cases, which are no test of the changes, it grew the metal in 19 of the 24 that did (RPBE in 4, and rev-vdW-DF2 in 2 if every adsorbate crowds every other), and wrongly in 3 of the 11 that didn't. It was off by 78 K (16%; +58 K) in 18 lowest reported temperatures of growth, against 47 K for guessing, and by 267 K (50%; +255 K) in 8 of decomposition, or 126 K (24%; +37 K) with graphite, against 86 K. Temperatures outside 50 to 650 °C count as those ends, and without graphite 9 of the 15 precursors didn't decompose below 650 °C. Most of the processes that grew the metal burn the ligands of Ru, Rh or Ir, and none confirms the model's growth from a chloride, or of a silicide or an aluminide. The model also missed our pass mark on published processes for Co, Cu, Ni, Pt, W and four nitrides, with no silicide or aluminide among them. They were listed beforehand, but the model was then changed after runs on closely related cycles, and a few weren't calculated. In rev-vdW-DF2 it grew the metal in 13 of 15 that did (7 if every adsorbate crowds every other, and 4 in RPBE), though two of those were only a Cu precursor's own decomposition. The count stayed at 13 until more of nitrogen's steps were added, which made it 14, but that came after these results had been seen, so the gain is no test. It grew the metal in just 2 of 12 more that had been set aside as poorer tests. It grew a conducting nitride in 2 of 10 that did, and only from 450 °C. Of 28 that gave an oxide, another nitride or nothing, it wrongly grew the conductor in 11 (4 with that crowding), and nothing in 14. With O₂ or O₃ as the only co-reactant, all 12 processes of Co, Cu, Ni and W really gave oxides, but it gave the metal in 7. It was off by a mean 122 K (23% of the absolute temperature; +89 K with its sign) in 11 lowest reported temperatures of growth, most of all on the nitrides, against 79 K for guessing their median. In 11 temperatures of decomposition, many only bounds and none on Cu or Ni, it was off by 264 K (51%; +264 K), or 135 K (26%; +84 K) with graphite, against 66 K. Those figures count as 650 °C the 2 that didn't grow below that, and the 7 that didn't decompose (1 with graphite)."], "members": [{"member": "Mo((CH3)3CN)2(N(CH3)2)2", "note": "No temperature can be given in RPBE. Any metal from the precursor by itself grows at this compound face's rates, though it would soon cover the face, so such growth may be false. The precursor's carbon has no sink in the model's main runs, so any that stays shuts the face, and limits the growth by assumption. A lack of deposition by the precursor alone, or a window's upper end, is therefore no sign that it's stable. In the other limit, if its carbon can also become graphite with no barrier, which may be too easy, the precursor alone first goes on depositing at 475 °C in rev-vdW-DF2. Only bare C atoms and chains become graphite, so any other fragments can jam the face, and delay that by over 100 K. Near or below the simulated amounts of N*, DFT's layers rebuild the face or react, so their saturation is unsure, and a real face may go on reacting.", "rev-vdW-DF2": 748.0, "r²SCAN+rVV10": 848.0, "optB88-vdW": 798.0}, {"member": "Mo(C6H6)2", "note": "No temperature can be given in rev-vdW-DF2, r²SCAN+rVV10, optB88-vdW and RPBE. The precursor's carbon has no sink in the model's main runs, so any that stays shuts the face, and limits the growth by assumption. A lack of deposition by the precursor alone, or a window's upper end, is therefore no sign that it's stable. In the other limit, if its carbon can also become graphite with no barrier, which may be too easy, the precursor alone first goes on depositing at 500 °C in rev-vdW-DF2. Only bare C atoms and chains become graphite, so any other fragments can jam the face, and delay that by over 100 K."}, {"member": "Mo(CO)6", "note": "No temperature can be given in RPBE. Any metal from the precursor by itself grows at this compound face's rates, though it would soon cover the face, so such growth may be false. The precursor's carbon has no sink in the model's main runs, so any that stays shuts the face, and limits the growth by assumption. A lack of deposition by the precursor alone, or a window's upper end, is therefore no sign that it's stable. In the other limit, if its carbon can also become graphite with no barrier, which may be too easy, the precursor alone first goes on depositing at 450 °C in rev-vdW-DF2. Only bare C atoms and chains become graphite, so any other fragments can jam the face, and delay that by over 100 K.", "rev-vdW-DF2": 723.0, "r²SCAN+rVV10": 648.0}, {"member": "Mo(N(CH3)2)4", "note": "No temperature can be given in RPBE. Any metal from the precursor by itself grows at this compound face's rates, though it would soon cover the face, so such growth may be false. The precursor's carbon has no sink in the model's main runs, so any that stays shuts the face, and limits the growth by assumption. A lack of deposition by the precursor alone, or a window's upper end, is therefore no sign that it's stable. In the other limit, if its carbon can also become graphite with no barrier, which may be too easy, the precursor alone first goes on depositing at 200 °C in rev-vdW-DF2. Only bare C atoms and chains become graphite, so any other fragments can jam the face, and delay that by over 100 K.", "rev-vdW-DF2": 473.0, "r²SCAN+rVV10": 498.0, "optB88-vdW": 473.0}, {"member": "MoBr4", "note": "None up to 923 K in RPBE. Any metal from the precursor by itself grows at this compound face's rates, though it would soon cover the face, so such growth may be false. MoBr3 leaves as fast as its vapour pressure in the model allows at 400 °C in r²SCAN+rVV10. That rate is an upper bound, and the pressure can be several powers of ten off, so any etching, onset or end of growth there is unsure.", "rev-vdW-DF2": 823.0, "r²SCAN+rVV10": 873.0, "optB88-vdW": 798.0}, {"member": "MoCl4", "note": "None up to 923 K in rev-vdW-DF2, r²SCAN+rVV10, optB88-vdW and RPBE. MoCl3 leaves as fast as its vapour pressure in the model allows at 350 °C in r²SCAN+rVV10; 375 °C in optB88-vdW. That rate is an upper bound, and the pressure can be several powers of ten off, so any etching, onset or end of growth there is unsure."}, {"member": "MoCl5", "note": "None up to 923 K in rev-vdW-DF2, r²SCAN+rVV10, optB88-vdW and RPBE."}, {"member": "MoF5", "note": "None up to 923 K in rev-vdW-DF2, optB88-vdW and RPBE. Any metal from the precursor by itself grows at this compound face's rates, though it would soon cover the face, so such growth may be false. MoF4 leaves as fast as its vapour pressure in the model allows at 100 to 150 °C in rev-vdW-DF2; 200 to 275 °C in r²SCAN+rVV10; 150 to 225 °C in optB88-vdW. That rate is an upper bound, and the pressure can be several powers of ten off, so any etching, onset or end of growth there is unsure. Near or below the simulated amounts of F*, DFT's layers rebuild the face or react, so their saturation is unsure, and a real face may go on reacting.", "r²SCAN+rVV10": 523.0}, {"member": "MoF6", "note": "None up to 923 K in rev-vdW-DF2, r²SCAN+rVV10, optB88-vdW and RPBE. Near or below the simulated amounts of F*, DFT's layers rebuild the face or react, so their saturation is unsure, and a real face may go on reacting."}, {"member": "MoH2Cp2", "note": "No temperature can be given in rev-vdW-DF2, r²SCAN+rVV10, optB88-vdW and RPBE. The precursor's carbon has no sink in the model's main runs, so any that stays shuts the face, and limits the growth by assumption. A lack of deposition by the precursor alone, or a window's upper end, is therefore no sign that it's stable. In the other limit, if its carbon can also become graphite with no barrier, which may be too easy, the precursor alone first goes on depositing at 625 °C in rev-vdW-DF2. Only bare C atoms and chains become graphite, so any other fragments can jam the face, and delay that by over 100 K."}, {"member": "MoI4", "note": "Any metal from the precursor by itself grows at this compound face's rates, though it would soon cover the face, so such growth may be false. MoI3 leaves as fast as its vapour pressure in the model allows at 400 to 500 °C in rev-vdW-DF2; 425 to 550 °C in r²SCAN+rVV10; 425 to 500 °C in optB88-vdW. That rate is an upper bound, and the pressure can be several powers of ten off, so any etching, onset or end of growth there is unsure. In rev-vdW-DF2 MoI4's dose is over 10,000 times its vapour pressure at 50 to 75 °C, so it would probably just condense there. The model doesn't let it, so any growth there may be false.", "rev-vdW-DF2": 698.0, "r²SCAN+rVV10": 798.0, "optB88-vdW": 673.0, "RPBE": 623.0}, {"member": "MoO2Br2", "note": "None up to 923 K in rev-vdW-DF2, r²SCAN+rVV10, optB88-vdW and RPBE. MoOBr2 or SiO leaves as fast as its vapour pressure in the model allows at 550 to 575 °C in rev-vdW-DF2; 375 °C in r²SCAN+rVV10; 575 °C in optB88-vdW. That rate is an upper bound, and the pressure can be several powers of ten off, so any etching, onset or end of growth there is unsure. Near or below the simulated amounts of O*, DFT's layers rebuild the face or react, so their saturation is unsure, and a real face may go on reacting."}, {"member": "MoO2Cl2", "note": "None up to 923 K in rev-vdW-DF2, r²SCAN+rVV10, optB88-vdW and RPBE. MoOCl2 or SiO leaves as fast as its vapour pressure in the model allows at 550 to 575 °C in rev-vdW-DF2; 350 °C in r²SCAN+rVV10; 575 °C in optB88-vdW. That rate is an upper bound, and the pressure can be several powers of ten off, so any etching, onset or end of growth there is unsure. Near or below the simulated amounts of O*, DFT's layers rebuild the face or react, so their saturation is unsure, and a real face may go on reacting."}, {"member": "MoOCl4", "note": "None up to 923 K in rev-vdW-DF2, r²SCAN+rVV10, optB88-vdW and RPBE. Near or below the simulated amounts of O*, DFT's layers rebuild the face or react, so their saturation is unsure, and a real face may go on reacting."}]}, {"quantity": "the lowest temperature at which one dose of the precursor by itself leaves a C atom a nm² in broken ligands, in K", "methods_and_checks": ["Our own mean-field simulations of thermal ALD on one face of the film, every 25 °C from 50 to 650 °C, with rate constants from plane-wave DFT: rev-vdW-DF2's structures and vibrations, and each functional's single points. Doses are 10 Pa of the precursor for 2 s and 100 Pa of each co-reactant for 10 s. optB88-vdW is close kin to rev-vdW-DF2, and RPBE has no dispersion, which can give a molecule a false barrier to landing. The model has only the film's own surface and buries free carbon only where a quantity says so, so it can miss the decomposition that ends a real window. It assumes that by-products never return, so that an uphill cycle can run, that a dose of Si or B limits itself, and that just one layer of a compound film can react in a cycle, and mixes freely. It also assumes that H and a co-reactant's own species don't crowd the precursor's, though in DFT's layers they do. Many windows rest on that, so a note gives rev-vdW-DF2's value with shared crowding where it differs. Each cycle has its own list of steps, whose choice can change a carbon-bearing precursor's growth hundreds of times, and decide whether there is any. A full layer can jam, since a step's products need their whole size in it, which can give a false lack of growth. Growth can be very sensitive to those sizes: making one residue 7% smaller cut one cycle's a hundredfold, and giving fragments that differ only in H their own sizes, in place of one, moved some onsets by over 200 K, in several functionals alike. Growth counts as the film's where it's near its composition, the precursor doesn't go on depositing with its residues, and no one foreign solid stays favoured, with over one atom a nm² of its foreign elements on the face, through all the doses (in unlimited growth, the precursor's) of the last cycle, or of most of the last ones where they swing. One usually is after some dose, so a real film may be impure. Growth doesn't count as self-limited where a longer dose of the precursor, or of a co-reactant with Al or Zn, was found to raise the deposit steeply, to several layers. All four functionals put every checked deposition from a halide, a carbonyl or RuO4 too far uphill, by about half of its enthalpy's mean size, so a lack of growth, or etching, may be false even where they agree. This model missed our pass mark against published processes (70% of each outcome right, and temperatures within 50 K, better than guessing their median and 75% in order). So did an earlier version, whose cases guided its changes. It ran at its own doses, on flat faces, and is fitted to no case, but wasn't built blind to any. Growth counted, self-limited or not, at any temperature that the paper tried, unless one foreign solid stayed favoured. The figures are rev-vdW-DF2's. Its new cases are too few for a pass. Of 6 processes that grew the metal, it grew it in 3, but all of those are just old cases with one more dose. In 6 that grew an oxide or a nitride, it grew no metal, but nothing else either. For 7 precursors, its temperatures of decomposition were a mean 219 K from the published ones (42% of the absolute temperature; +162 K with its sign), or 120 K (23%; +40 K) if their carbon can become graphite, against 85 K for guessing their median. Many of the published ones are only upper bounds, and one is disputed. On the old cases, which are no test of the changes, it grew the metal in 19 of the 24 that did (RPBE in 4, and rev-vdW-DF2 in 2 if every adsorbate crowds every other), and wrongly in 3 of the 11 that didn't. It was off by 78 K (16%; +58 K) in 18 lowest reported temperatures of growth, against 47 K for guessing, and by 267 K (50%; +255 K) in 8 of decomposition, or 126 K (24%; +37 K) with graphite, against 86 K. Temperatures outside 50 to 650 °C count as those ends, and without graphite 9 of the 15 precursors didn't decompose below 650 °C. Most of the processes that grew the metal burn the ligands of Ru, Rh or Ir, and none confirms the model's growth from a chloride, or of a silicide or an aluminide. The model also missed our pass mark on published processes for Co, Cu, Ni, Pt, W and four nitrides, with no silicide or aluminide among them. They were listed beforehand, but the model was then changed after runs on closely related cycles, and a few weren't calculated. In rev-vdW-DF2 it grew the metal in 13 of 15 that did (7 if every adsorbate crowds every other, and 4 in RPBE), though two of those were only a Cu precursor's own decomposition. The count stayed at 13 until more of nitrogen's steps were added, which made it 14, but that came after these results had been seen, so the gain is no test. It grew the metal in just 2 of 12 more that had been set aside as poorer tests. It grew a conducting nitride in 2 of 10 that did, and only from 450 °C. Of 28 that gave an oxide, another nitride or nothing, it wrongly grew the conductor in 11 (4 with that crowding), and nothing in 14. With O₂ or O₃ as the only co-reactant, all 12 processes of Co, Cu, Ni and W really gave oxides, but it gave the metal in 7. It was off by a mean 122 K (23% of the absolute temperature; +89 K with its sign) in 11 lowest reported temperatures of growth, most of all on the nitrides, against 79 K for guessing their median. In 11 temperatures of decomposition, many only bounds and none on Cu or Ni, it was off by 264 K (51%; +264 K), or 135 K (26%; +84 K) with graphite, against 66 K. Those figures count as 650 °C the 2 that didn't grow below that, and the 7 that didn't decompose (1 with graphite)."], "members": [{"member": "Mo((CH3)3CN)2(N(CH3)2)2", "note": "None up to 923 K in RPBE. Perhaps lower in rev-vdW-DF2, r²SCAN+rVV10 and optB88-vdW. Any metal from the precursor by itself grows at this compound face's rates, though it would soon cover the face, so such growth may be false. The precursor's carbon has no sink in the model's main runs, so any that stays shuts the face, and limits the growth by assumption. A lack of deposition by the precursor alone, or a window's upper end, is therefore no sign that it's stable. In the other limit, if its carbon can also become graphite with no barrier, which may be too easy, the precursor alone first goes on depositing at 475 °C in rev-vdW-DF2. Only bare C atoms and chains become graphite, so any other fragments can jam the face, and delay that by over 100 K. Near or below the simulated amounts of N*, DFT's layers rebuild the face or react, so their saturation is unsure, and a real face may go on reacting.", "rev-vdW-DF2": 323.0, "r²SCAN+rVV10": 323.0, "optB88-vdW": 323.0}, {"member": "Mo(C6H6)2", "note": "None up to 923 K in RPBE. Perhaps lower in rev-vdW-DF2, r²SCAN+rVV10 and optB88-vdW. The precursor's carbon has no sink in the model's main runs, so any that stays shuts the face, and limits the growth by assumption. A lack of deposition by the precursor alone, or a window's upper end, is therefore no sign that it's stable. In the other limit, if its carbon can also become graphite with no barrier, which may be too easy, the precursor alone first goes on depositing at 500 °C in rev-vdW-DF2. Only bare C atoms and chains become graphite, so any other fragments can jam the face, and delay that by over 100 K.", "rev-vdW-DF2": 323.0, "r²SCAN+rVV10": 323.0, "optB88-vdW": 323.0}, {"member": "Mo(CO)6", "note": "None up to 923 K in rev-vdW-DF2, r²SCAN+rVV10, optB88-vdW and RPBE. Any metal from the precursor by itself grows at this compound face's rates, though it would soon cover the face, so such growth may be false. The precursor's carbon has no sink in the model's main runs, so any that stays shuts the face, and limits the growth by assumption. A lack of deposition by the precursor alone, or a window's upper end, is therefore no sign that it's stable. In the other limit, if its carbon can also become graphite with no barrier, which may be too easy, the precursor alone first goes on depositing at 450 °C in rev-vdW-DF2. Only bare C atoms and chains become graphite, so any other fragments can jam the face, and delay that by over 100 K."}, {"member": "Mo(N(CH3)2)4", "note": "None up to 923 K in RPBE. Perhaps lower in rev-vdW-DF2, r²SCAN+rVV10 and optB88-vdW. Any metal from the precursor by itself grows at this compound face's rates, though it would soon cover the face, so such growth may be false. The precursor's carbon has no sink in the model's main runs, so any that stays shuts the face, and limits the growth by assumption. A lack of deposition by the precursor alone, or a window's upper end, is therefore no sign that it's stable. In the other limit, if its carbon can also become graphite with no barrier, which may be too easy, the precursor alone first goes on depositing at 200 °C in rev-vdW-DF2. Only bare C atoms and chains become graphite, so any other fragments can jam the face, and delay that by over 100 K.", "rev-vdW-DF2": 323.0, "r²SCAN+rVV10": 323.0, "optB88-vdW": 323.0}, {"member": "MoH2Cp2", "note": "Perhaps lower in rev-vdW-DF2, r²SCAN+rVV10 and optB88-vdW. The precursor's carbon has no sink in the model's main runs, so any that stays shuts the face, and limits the growth by assumption. A lack of deposition by the precursor alone, or a window's upper end, is therefore no sign that it's stable. In the other limit, if its carbon can also become graphite with no barrier, which may be too easy, the precursor alone first goes on depositing at 625 °C in rev-vdW-DF2. Only bare C atoms and chains become graphite, so any other fragments can jam the face, and delay that by over 100 K.", "rev-vdW-DF2": 323.0, "r²SCAN+rVV10": 323.0, "optB88-vdW": 323.0, "RPBE": 773.0}], "agreement": {"margin": 25.0, "all methods but RPBE": {"on_each_member's_sign": {"agree": 4, "disagree": 0}, "on_each_pair's_order": {"agree": 0, "disagree": 0, "too_close_to_tell": 6}}, "all methods": {"on_each_member's_sign": {"agree": 4, "disagree": 0}, "on_each_pair's_order": {"agree": 0, "disagree": 0, "too_close_to_tell": 6}}, "r²SCAN+rVV10 against rev-vdW-DF2": {"on_each_member's_sign": {"agree": 4, "disagree": 0}, "on_each_pair's_order": {"agree": 0, "disagree": 0, "too_close_to_tell": 6}, "mean_difference": 0.0, "mean_absolute_difference_as_percent_of_the_mean_size": 0.0, "mean_absolute_difference_in_changes_between_members_as_percent_of_their_mean_size": null}, "optB88-vdW against rev-vdW-DF2": {"on_each_member's_sign": {"agree": 4, "disagree": 0}, "on_each_pair's_order": {"agree": 0, "disagree": 0, "too_close_to_tell": 6}, "mean_difference": 0.0, "mean_absolute_difference_as_percent_of_the_mean_size": 0.0, "mean_absolute_difference_in_changes_between_members_as_percent_of_their_mean_size": null}}}, {"quantity": "the lowest temperature at which the precursor by itself goes on depositing if its carbon can also become graphite with no barrier, in K", "methods_and_checks": ["Our own mean-field simulations of thermal ALD on one face of the film, every 25 °C from 50 to 650 °C, with rate constants from plane-wave DFT: rev-vdW-DF2's structures and vibrations, and each functional's single points. Doses are 10 Pa of the precursor for 2 s and 100 Pa of each co-reactant for 10 s. optB88-vdW is close kin to rev-vdW-DF2, and RPBE has no dispersion, which can give a molecule a false barrier to landing. The model has only the film's own surface and buries free carbon only where a quantity says so, so it can miss the decomposition that ends a real window. It assumes that by-products never return, so that an uphill cycle can run, that a dose of Si or B limits itself, and that just one layer of a compound film can react in a cycle, and mixes freely. It also assumes that H and a co-reactant's own species don't crowd the precursor's, though in DFT's layers they do. Many windows rest on that, so a note gives rev-vdW-DF2's value with shared crowding where it differs. Each cycle has its own list of steps, whose choice can change a carbon-bearing precursor's growth hundreds of times, and decide whether there is any. A full layer can jam, since a step's products need their whole size in it, which can give a false lack of growth. Growth can be very sensitive to those sizes: making one residue 7% smaller cut one cycle's a hundredfold, and giving fragments that differ only in H their own sizes, in place of one, moved some onsets by over 200 K, in several functionals alike. Growth counts as the film's where it's near its composition, the precursor doesn't go on depositing with its residues, and no one foreign solid stays favoured, with over one atom a nm² of its foreign elements on the face, through all the doses (in unlimited growth, the precursor's) of the last cycle, or of most of the last ones where they swing. One usually is after some dose, so a real film may be impure. Growth doesn't count as self-limited where a longer dose of the precursor, or of a co-reactant with Al or Zn, was found to raise the deposit steeply, to several layers. All four functionals put every checked deposition from a halide, a carbonyl or RuO4 too far uphill, by about half of its enthalpy's mean size, so a lack of growth, or etching, may be false even where they agree. This model missed our pass mark against published processes (70% of each outcome right, and temperatures within 50 K, better than guessing their median and 75% in order). So did an earlier version, whose cases guided its changes. It ran at its own doses, on flat faces, and is fitted to no case, but wasn't built blind to any. Growth counted, self-limited or not, at any temperature that the paper tried, unless one foreign solid stayed favoured. The figures are rev-vdW-DF2's. Its new cases are too few for a pass. Of 6 processes that grew the metal, it grew it in 3, but all of those are just old cases with one more dose. In 6 that grew an oxide or a nitride, it grew no metal, but nothing else either. For 7 precursors, its temperatures of decomposition were a mean 219 K from the published ones (42% of the absolute temperature; +162 K with its sign), or 120 K (23%; +40 K) if their carbon can become graphite, against 85 K for guessing their median. Many of the published ones are only upper bounds, and one is disputed. On the old cases, which are no test of the changes, it grew the metal in 19 of the 24 that did (RPBE in 4, and rev-vdW-DF2 in 2 if every adsorbate crowds every other), and wrongly in 3 of the 11 that didn't. It was off by 78 K (16%; +58 K) in 18 lowest reported temperatures of growth, against 47 K for guessing, and by 267 K (50%; +255 K) in 8 of decomposition, or 126 K (24%; +37 K) with graphite, against 86 K. Temperatures outside 50 to 650 °C count as those ends, and without graphite 9 of the 15 precursors didn't decompose below 650 °C. Most of the processes that grew the metal burn the ligands of Ru, Rh or Ir, and none confirms the model's growth from a chloride, or of a silicide or an aluminide. The model also missed our pass mark on published processes for Co, Cu, Ni, Pt, W and four nitrides, with no silicide or aluminide among them. They were listed beforehand, but the model was then changed after runs on closely related cycles, and a few weren't calculated. In rev-vdW-DF2 it grew the metal in 13 of 15 that did (7 if every adsorbate crowds every other, and 4 in RPBE), though two of those were only a Cu precursor's own decomposition. The count stayed at 13 until more of nitrogen's steps were added, which made it 14, but that came after these results had been seen, so the gain is no test. It grew the metal in just 2 of 12 more that had been set aside as poorer tests. It grew a conducting nitride in 2 of 10 that did, and only from 450 °C. Of 28 that gave an oxide, another nitride or nothing, it wrongly grew the conductor in 11 (4 with that crowding), and nothing in 14. With O₂ or O₃ as the only co-reactant, all 12 processes of Co, Cu, Ni and W really gave oxides, but it gave the metal in 7. It was off by a mean 122 K (23% of the absolute temperature; +89 K with its sign) in 11 lowest reported temperatures of growth, most of all on the nitrides, against 79 K for guessing their median. In 11 temperatures of decomposition, many only bounds and none on Cu or Ni, it was off by 264 K (51%; +264 K), or 135 K (26%; +84 K) with graphite, against 66 K. Those figures count as 650 °C the 2 that didn't grow below that, and the 7 that didn't decompose (1 with graphite)."], "members": [{"member": "Mo((CH3)3CN)2(N(CH3)2)2", "note": "No temperature can be given in RPBE. Any metal from the precursor by itself grows at this compound face's rates, though it would soon cover the face, so such growth may be false. The precursor's carbon has no sink in the model's main runs, so any that stays shuts the face, and limits the growth by assumption. A lack of deposition by the precursor alone, or a window's upper end, is therefore no sign that it's stable. In the other limit, if its carbon can also become graphite with no barrier, which may be too easy, the precursor alone first goes on depositing at 475 °C in rev-vdW-DF2. Only bare C atoms and chains become graphite, so any other fragments can jam the face, and delay that by over 100 K. Near or below the simulated amounts of N*, DFT's layers rebuild the face or react, so their saturation is unsure, and a real face may go on reacting.", "rev-vdW-DF2": 748.0, "r²SCAN+rVV10": 823.0, "optB88-vdW": 798.0}, {"member": "Mo(C6H6)2", "note": "No temperature can be given in RPBE. The precursor's carbon has no sink in the model's main runs, so any that stays shuts the face, and limits the growth by assumption. A lack of deposition by the precursor alone, or a window's upper end, is therefore no sign that it's stable. In the other limit, if its carbon can also become graphite with no barrier, which may be too easy, the precursor alone first goes on depositing at 500 °C in rev-vdW-DF2. Only bare C atoms and chains become graphite, so any other fragments can jam the face, and delay that by over 100 K.", "rev-vdW-DF2": 773.0, "r²SCAN+rVV10": 823.0, "optB88-vdW": 773.0}, {"member": "Mo(CO)6", "note": "No temperature can be given in RPBE. Any metal from the precursor by itself grows at this compound face's rates, though it would soon cover the face, so such growth may be false. The precursor's carbon has no sink in the model's main runs, so any that stays shuts the face, and limits the growth by assumption. A lack of deposition by the precursor alone, or a window's upper end, is therefore no sign that it's stable. In the other limit, if its carbon can also become graphite with no barrier, which may be too easy, the precursor alone first goes on depositing at 450 °C in rev-vdW-DF2. Only bare C atoms and chains become graphite, so any other fragments can jam the face, and delay that by over 100 K.", "rev-vdW-DF2": 723.0, "r²SCAN+rVV10": 648.0}, {"member": "Mo(N(CH3)2)4", "note": "No temperature can be given in RPBE. Any metal from the precursor by itself grows at this compound face's rates, though it would soon cover the face, so such growth may be false. The precursor's carbon has no sink in the model's main runs, so any that stays shuts the face, and limits the growth by assumption. A lack of deposition by the precursor alone, or a window's upper end, is therefore no sign that it's stable. In the other limit, if its carbon can also become graphite with no barrier, which may be too easy, the precursor alone first goes on depositing at 200 °C in rev-vdW-DF2. Only bare C atoms and chains become graphite, so any other fragments can jam the face, and delay that by over 100 K.", "rev-vdW-DF2": 473.0, "r²SCAN+rVV10": 498.0, "optB88-vdW": 473.0}, {"member": "MoH2Cp2", "note": "No temperature can be given in r²SCAN+rVV10 and RPBE. The precursor's carbon has no sink in the model's main runs, so any that stays shuts the face, and limits the growth by assumption. A lack of deposition by the precursor alone, or a window's upper end, is therefore no sign that it's stable. In the other limit, if its carbon can also become graphite with no barrier, which may be too easy, the precursor alone first goes on depositing at 625 °C in rev-vdW-DF2. Only bare C atoms and chains become graphite, so any other fragments can jam the face, and delay that by over 100 K.", "rev-vdW-DF2": 898.0, "optB88-vdW": 848.0}]}, {"quantity": "the width of the film's window of self-limited growth up to 400 °C, in K (25 for each temperature in it)", "methods_and_checks": ["Our own mean-field simulations of thermal ALD on one face of the film, every 25 °C from 50 to 650 °C, with rate constants from plane-wave DFT: rev-vdW-DF2's structures and vibrations, and each functional's single points. Doses are 10 Pa of the precursor for 2 s and 100 Pa of each co-reactant for 10 s. optB88-vdW is close kin to rev-vdW-DF2, and RPBE has no dispersion, which can give a molecule a false barrier to landing. The model has only the film's own surface and buries free carbon only where a quantity says so, so it can miss the decomposition that ends a real window. It assumes that by-products never return, so that an uphill cycle can run, that a dose of Si or B limits itself, and that just one layer of a compound film can react in a cycle, and mixes freely. It also assumes that H and a co-reactant's own species don't crowd the precursor's, though in DFT's layers they do. Many windows rest on that, so a note gives rev-vdW-DF2's value with shared crowding where it differs. Each cycle has its own list of steps, whose choice can change a carbon-bearing precursor's growth hundreds of times, and decide whether there is any. A full layer can jam, since a step's products need their whole size in it, which can give a false lack of growth. Growth can be very sensitive to those sizes: making one residue 7% smaller cut one cycle's a hundredfold, and giving fragments that differ only in H their own sizes, in place of one, moved some onsets by over 200 K, in several functionals alike. Growth counts as the film's where it's near its composition, the precursor doesn't go on depositing with its residues, and no one foreign solid stays favoured, with over one atom a nm² of its foreign elements on the face, through all the doses (in unlimited growth, the precursor's) of the last cycle, or of most of the last ones where they swing. One usually is after some dose, so a real film may be impure. Growth doesn't count as self-limited where a longer dose of the precursor, or of a co-reactant with Al or Zn, was found to raise the deposit steeply, to several layers. All four functionals put every checked deposition from a halide, a carbonyl or RuO4 too far uphill, by about half of its enthalpy's mean size, so a lack of growth, or etching, may be false even where they agree. This model missed our pass mark against published processes (70% of each outcome right, and temperatures within 50 K, better than guessing their median and 75% in order). So did an earlier version, whose cases guided its changes. It ran at its own doses, on flat faces, and is fitted to no case, but wasn't built blind to any. Growth counted, self-limited or not, at any temperature that the paper tried, unless one foreign solid stayed favoured. The figures are rev-vdW-DF2's. Its new cases are too few for a pass. Of 6 processes that grew the metal, it grew it in 3, but all of those are just old cases with one more dose. In 6 that grew an oxide or a nitride, it grew no metal, but nothing else either. For 7 precursors, its temperatures of decomposition were a mean 219 K from the published ones (42% of the absolute temperature; +162 K with its sign), or 120 K (23%; +40 K) if their carbon can become graphite, against 85 K for guessing their median. Many of the published ones are only upper bounds, and one is disputed. On the old cases, which are no test of the changes, it grew the metal in 19 of the 24 that did (RPBE in 4, and rev-vdW-DF2 in 2 if every adsorbate crowds every other), and wrongly in 3 of the 11 that didn't. It was off by 78 K (16%; +58 K) in 18 lowest reported temperatures of growth, against 47 K for guessing, and by 267 K (50%; +255 K) in 8 of decomposition, or 126 K (24%; +37 K) with graphite, against 86 K. Temperatures outside 50 to 650 °C count as those ends, and without graphite 9 of the 15 precursors didn't decompose below 650 °C. Most of the processes that grew the metal burn the ligands of Ru, Rh or Ir, and none confirms the model's growth from a chloride, or of a silicide or an aluminide. The model also missed our pass mark on published processes for Co, Cu, Ni, Pt, W and four nitrides, with no silicide or aluminide among them. They were listed beforehand, but the model was then changed after runs on closely related cycles, and a few weren't calculated. In rev-vdW-DF2 it grew the metal in 13 of 15 that did (7 if every adsorbate crowds every other, and 4 in RPBE), though two of those were only a Cu precursor's own decomposition. The count stayed at 13 until more of nitrogen's steps were added, which made it 14, but that came after these results had been seen, so the gain is no test. It grew the metal in just 2 of 12 more that had been set aside as poorer tests. It grew a conducting nitride in 2 of 10 that did, and only from 450 °C. Of 28 that gave an oxide, another nitride or nothing, it wrongly grew the conductor in 11 (4 with that crowding), and nothing in 14. With O₂ or O₃ as the only co-reactant, all 12 processes of Co, Cu, Ni and W really gave oxides, but it gave the metal in 7. It was off by a mean 122 K (23% of the absolute temperature; +89 K with its sign) in 11 lowest reported temperatures of growth, most of all on the nitrides, against 79 K for guessing their median. In 11 temperatures of decomposition, many only bounds and none on Cu or Ni, it was off by 264 K (51%; +264 K), or 135 K (26%; +84 K) with graphite, against 66 K. Those figures count as 650 °C the 2 that didn't grow below that, and the 7 that didn't decompose (1 with graphite)."], "members": [{"member": "Mo((CH3)3CN)2(N(CH3)2)2", "note": "Any metal from the precursor by itself grows at this compound face's rates, though it would soon cover the face, so such growth may be false. The precursor's carbon has no sink in the model's main runs, so any that stays shuts the face, and limits the growth by assumption. A lack of deposition by the precursor alone, or a window's upper end, is therefore no sign that it's stable. In the other limit, if its carbon can also become graphite with no barrier, which may be too easy, the precursor alone first goes on depositing at 475 °C in rev-vdW-DF2. Only bare C atoms and chains become graphite, so any other fragments can jam the face, and delay that by over 100 K. Near or below the simulated amounts of N*, DFT's layers rebuild the face or react, so their saturation is unsure, and a real face may go on reacting.", "rev-vdW-DF2": 0.0, "r²SCAN+rVV10": 0.0, "optB88-vdW": 0.0, "RPBE": 0.0}, {"member": "Mo(C6H6)2", "note": "The precursor's carbon has no sink in the model's main runs, so any that stays shuts the face, and limits the growth by assumption. A lack of deposition by the precursor alone, or a window's upper end, is therefore no sign that it's stable. In the other limit, if its carbon can also become graphite with no barrier, which may be too easy, the precursor alone first goes on depositing at 500 °C in rev-vdW-DF2. Only bare C atoms and chains become graphite, so any other fragments can jam the face, and delay that by over 100 K. ", "rev-vdW-DF2": 0.0, "r²SCAN+rVV10": 0.0, "optB88-vdW": 0.0, "RPBE": 0.0}, {"member": "Mo(CO)6", "note": "Any metal from the precursor by itself grows at this compound face's rates, though it would soon cover the face, so such growth may be false. The precursor's carbon has no sink in the model's main runs, so any that stays shuts the face, and limits the growth by assumption. A lack of deposition by the precursor alone, or a window's upper end, is therefore no sign that it's stable. In the other limit, if its carbon can also become graphite with no barrier, which may be too easy, the precursor alone first goes on depositing at 450 °C in rev-vdW-DF2. Only bare C atoms and chains become graphite, so any other fragments can jam the face, and delay that by over 100 K.", "rev-vdW-DF2": 0.0, "r²SCAN+rVV10": 0.0, "optB88-vdW": 0.0, "RPBE": 0.0}, {"member": "Mo(N(CH3)2)4", "note": "Any metal from the precursor by itself grows at this compound face's rates, though it would soon cover the face, so such growth may be false. The precursor's carbon has no sink in the model's main runs, so any that stays shuts the face, and limits the growth by assumption. A lack of deposition by the precursor alone, or a window's upper end, is therefore no sign that it's stable. In the other limit, if its carbon can also become graphite with no barrier, which may be too easy, the precursor alone first goes on depositing at 200 °C in rev-vdW-DF2. Only bare C atoms and chains become graphite, so any other fragments can jam the face, and delay that by over 100 K.", "rev-vdW-DF2": 0.0, "r²SCAN+rVV10": 0.0, "optB88-vdW": 0.0, "RPBE": 0.0}, {"member": "MoBr4", "note": "Any metal from the precursor by itself grows at this compound face's rates, though it would soon cover the face, so such growth may be false. MoBr3 leaves as fast as its vapour pressure in the model allows at 350 to 450 °C in rev-vdW-DF2; 400 to 500 °C in r²SCAN+rVV10; 375 to 475 °C in optB88-vdW. That rate is an upper bound, and the pressure can be several powers of ten off, so any etching, onset or end of growth there is unsure.", "rev-vdW-DF2": 0.0, "r²SCAN+rVV10": 0.0, "optB88-vdW": 0.0, "RPBE": 0.0}, {"member": "MoCl4", "note": "MoCl3 leaves as fast as its vapour pressure in the model allows at 350 to 400 °C in rev-vdW-DF2; 350 to 425 °C in r²SCAN+rVV10; 375 to 425 °C in optB88-vdW. That rate is an upper bound, and the pressure can be several powers of ten off, so any etching, onset or end of growth there is unsure. At 300 °C in RPBE the cycles don't settle, but swing, and their mean is given. Such swings need the model's uniform layer, and may not be real.", "rev-vdW-DF2": 0.0, "r²SCAN+rVV10": 0.0, "optB88-vdW": 0.0, "RPBE": 0.0}, {"member": "MoCl5", "note": "MoCl4 leaves as fast as its vapour pressure in the model allows at 50 to 75 °C in optB88-vdW. That rate is an upper bound, and the pressure can be several powers of ten off, so any etching, onset or end of growth there is unsure. In rev-vdW-DF2 at 200 to 400 °C a dose converts or removes nearly all of the main solid in the one layer within reach, so with a deeper reach it might go on.", "rev-vdW-DF2": 0.0, "r²SCAN+rVV10": 0.0, "optB88-vdW": 0.0, "RPBE": 0.0}, {"member": "MoF5", "note": "Any metal from the precursor by itself grows at this compound face's rates, though it would soon cover the face, so such growth may be false. MoF4 leaves as fast as its vapour pressure in the model allows at 100 to 150 °C in rev-vdW-DF2; 200 to 275 °C in r²SCAN+rVV10; 150 to 225 °C in optB88-vdW. That rate is an upper bound, and the pressure can be several powers of ten off, so any etching, onset or end of growth there is unsure. Growth counts as self-limited at 300 to 650 °C in r²SCAN+rVV10, though it's unlimited at a lower temperature. Only thresholds tell the two apart, so it may still rise in step with the dose. In rev-vdW-DF2 at 275 to 400 °C a dose converts or removes nearly all of the main solid in the one layer within reach, so with a deeper reach it might go on. Near or below the simulated amounts of F*, DFT's layers rebuild the face or react, so their saturation is unsure, and a real face may go on reacting.", "rev-vdW-DF2": 0.0, "r²SCAN+rVV10": 0.0, "optB88-vdW": 0.0, "RPBE": 0.0}, {"member": "MoF6", "note": "MoF5 leaves as fast as its vapour pressure in the model allows at 50 to 75 °C in r²SCAN+rVV10. That rate is an upper bound, and the pressure can be several powers of ten off, so any etching, onset or end of growth there is unsure. In rev-vdW-DF2 at 300 to 400 °C a dose converts or removes nearly all of the main solid in the one layer within reach, so with a deeper reach it might go on. Near or below the simulated amounts of F*, DFT's layers rebuild the face or react, so their saturation is unsure, and a real face may go on reacting.", "rev-vdW-DF2": 0.0, "r²SCAN+rVV10": 0.0, "optB88-vdW": 0.0, "RPBE": 0.0}, {"member": "MoH2Cp2", "note": "The precursor's carbon has no sink in the model's main runs, so any that stays shuts the face, and limits the growth by assumption. A lack of deposition by the precursor alone, or a window's upper end, is therefore no sign that it's stable. In the other limit, if its carbon can also become graphite with no barrier, which may be too easy, the precursor alone first goes on depositing at 625 °C in rev-vdW-DF2. Only bare C atoms and chains become graphite, so any other fragments can jam the face, and delay that by over 100 K.", "rev-vdW-DF2": 0.0, "r²SCAN+rVV10": 0.0, "optB88-vdW": 0.0, "RPBE": 0.0}, {"member": "MoI4", "note": "Any metal from the precursor by itself grows at this compound face's rates, though it would soon cover the face, so such growth may be false. MoI3 leaves as fast as its vapour pressure in the model allows at 400 to 500 °C in rev-vdW-DF2; 425 to 550 °C in r²SCAN+rVV10; 425 to 525 °C in optB88-vdW. That rate is an upper bound, and the pressure can be several powers of ten off, so any etching, onset or end of growth there is unsure. In rev-vdW-DF2 MoI4's dose is over 10,000 times its vapour pressure at 50 to 75 °C, so it would probably just condense there. The model doesn't let it, so any growth there may be false. Growth counts as self-limited at 525 to 550 °C in r²SCAN+rVV10, though it's unlimited at a lower temperature. Only thresholds tell the two apart, so it may still rise in step with the dose.", "rev-vdW-DF2": 0.0, "r²SCAN+rVV10": 0.0, "optB88-vdW": 0.0, "RPBE": 0.0}, {"member": "MoO2Br2", "note": "MoOBr2 or SiO leaves as fast as its vapour pressure in the model allows at 550 to 650 °C in rev-vdW-DF2; 375 °C in r²SCAN+rVV10; 550 to 650 °C in optB88-vdW; 425 to 550 °C in RPBE. That rate is an upper bound, and the pressure can be several powers of ten off, so any etching, onset or end of growth there is unsure. Near or below the simulated amounts of O*, DFT's layers rebuild the face or react, so their saturation is unsure, and a real face may go on reacting.", "rev-vdW-DF2": 0.0, "r²SCAN+rVV10": 0.0, "optB88-vdW": 0.0, "RPBE": 0.0}, {"member": "MoO2Cl2", "note": "MoOCl2 or SiO leaves as fast as its vapour pressure in the model allows at 550 to 650 °C in rev-vdW-DF2; 350 °C in r²SCAN+rVV10; 550 to 650 °C in optB88-vdW; 425 to 550 °C in RPBE. That rate is an upper bound, and the pressure can be several powers of ten off, so any etching, onset or end of growth there is unsure. Near or below the simulated amounts of O*, DFT's layers rebuild the face or react, so their saturation is unsure, and a real face may go on reacting.", "rev-vdW-DF2": 0.0, "r²SCAN+rVV10": 0.0, "optB88-vdW": 0.0, "RPBE": 0.0}, {"member": "MoOCl4", "note": "SiO leaves as fast as its vapour pressure in the model allows at 550 to 650 °C in rev-vdW-DF2; 550 to 650 °C in optB88-vdW; 425 to 475 °C in RPBE. That rate is an upper bound, and the pressure can be several powers of ten off, so any etching, onset or end of growth there is unsure. At 325 °C in RPBE the cycles don't settle, but swing, and their mean is given. Such swings need the model's uniform layer, and may not be real. Up to 400 °C the film is etched as MoOCl3 in only some functionals (225 to 400 °C in RPBE), so that may be their error. Near or below the simulated amounts of O*, DFT's layers rebuild the face or react, so their saturation is unsure, and a real face may go on reacting.", "rev-vdW-DF2": 0.0, "r²SCAN+rVV10": 0.0, "optB88-vdW": 0.0, "RPBE": 0.0}], "agreement": {"margin": 25.0, "all methods but RPBE": {"on_each_member's_sign": {"agree": 0, "disagree": 0, "too_close_to_tell": 14}, "on_each_pair's_order": {"agree": 0, "disagree": 0, "too_close_to_tell": 91}}, "all methods": {"on_each_member's_sign": {"agree": 0, "disagree": 0, "too_close_to_tell": 14}, "on_each_pair's_order": {"agree": 0, "disagree": 0, "too_close_to_tell": 91}}, "r²SCAN+rVV10 against rev-vdW-DF2": {"on_each_member's_sign": {"agree": 0, "disagree": 0, "too_close_to_tell": 14}, "on_each_pair's_order": {"agree": 0, "disagree": 0, "too_close_to_tell": 91}, "mean_difference": 0.0, "mean_absolute_difference_as_percent_of_the_mean_size": null, "mean_absolute_difference_in_changes_between_members_as_percent_of_their_mean_size": null}, "optB88-vdW against rev-vdW-DF2": {"on_each_member's_sign": {"agree": 0, "disagree": 0, "too_close_to_tell": 14}, "on_each_pair's_order": {"agree": 0, "disagree": 0, "too_close_to_tell": 91}, "mean_difference": 0.0, "mean_absolute_difference_as_percent_of_the_mean_size": null, "mean_absolute_difference_in_changes_between_members_as_percent_of_their_mean_size": null}, "RPBE against rev-vdW-DF2": {"on_each_member's_sign": {"agree": 0, "disagree": 0, "too_close_to_tell": 14}, "on_each_pair's_order": {"agree": 0, "disagree": 0, "too_close_to_tell": 91}, "mean_difference": 0.0, "mean_absolute_difference_as_percent_of_the_mean_size": null, "mean_absolute_difference_in_changes_between_members_as_percent_of_their_mean_size": null}}}]}